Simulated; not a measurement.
{"film": "amorphous In–Ga–Sn–Zn oxide (In:Ga:Sn:Zn = 2:1:1:2)", "defect": "an oxygen vacancy", "series": "Oxygen vacancies in amorphous In–Ga–Sn–Zn oxide (In:Ga:Sn:Zn = 2:1:1:2), from site to site", "method": "Plane-wave PAW DFT in our DFT code, at the one k-point (¼, ¼, ¼) and at the film's own fixed lattice. r²SCAN found the structures, with the middle of a smooth cutoff at 330 eV in the searches and then at 540 eV. HSE06, DD-PBE0 and HISS are single points at those structures, at 510 eV. DD-PBE0 has 1/ε∞ = 0.259 of exact exchange, by the film's calculated ε∞, and HISS is a double range-separated hybrid. An even number of electrons was relaxed without spin, and then tested for a lower magnetic state in r²SCAN, but in the hybrids only at saddles with a narrow gap. \"HSE06, relaxed\" is no single point, but has each structure converged again in HSE06. At each charge DFT relaxed starting structures about the site, and for a full shell that stayed there a learned potential proposed more. The lowest form at the site was taken, which needn't be the lowest in the cell. Where hops were searched, it then settled, step by step, into any lower minimum that it reaches with its electrons kept, either over less than 0.2 eV or, if that minimum is no hop away, by a way no higher than its lowest hop. Values are for the settled form unless they say otherwise. A vacancy lies at that O site of the perfect film which is left over when all O are matched to those by the least movement, so it can move while trapped electrons stay on some of the same metals. An ionised one often settles at another site, and its main level then includes that move. Annealing, which wasn't done, would let an ionised one find lower sites and the glass close up further about it, and so raise its levels. Where no other start held two electrons, some moved metals or an O by 1 to 3 Å to make room for them, and how fast such a form arises is unknown. A hop moves an O or H by over 1.5 Å to another site, or changes what an H is bonded to. It keeps any trapped electrons at every minimum and saddle on its way, and in r²SCAN has a barrier back of at least 0.15 eV. Its barrier is r²SCAN's highest saddle over the start, with no zero-point energy or correction for images. Where it has several, those within 0.1 eV of that one were tested too, and some lower ones, as where its prefactor is large. Its rate adds the waiting time over any of them that lengthens the wait by a quarter or more in some method. An untested one may still be the slowest. A rate is along that one way, and counts no time in any minimum but the start. A hop's end may fall further. A single hop may be undone, so these aren't the activation energies of diffusion. Climbing-image nudged elastic bands (NEBs) ran towards the likeliest neighbouring minima. A saddle was sought at each hump, and any that converged was relaxed down both sides, until saddles, or NEBs with no hump, joined the two ends, or a few rounds had run. The lowest hops found are given, with each sort of end in turn. Rates are from harmonic transition-state theory with quantum modes and no thermal expansion, times Skodje and Truhlar's tunnelling factor for a parabolic barrier. A prefactor is one saddle's rate divided by exp(−barrier/kT), so it includes the zero-point energy, which the barrier leaves out. Every method's rate has r²SCAN's prefactor, in which any other mode within 15 cm⁻¹ of zero counts as 15. The modes are the whole cell's, at the lower cutoff. Structures and charges are r²SCAN's. A metal counts as bonded to O and to H within 2.65 and 2.45 Å for In, 2.35 and 2.2 Å for Ga, 2.6 and 2.35 Å for Sn and 2.5 and 2.25 Å for Zn. A bond to O is broken or made if it passes that by 0.15 Å on both sides. Coordinates are in Å from the O, the vacant site, the H or the middle of two H.", "film's_making": "The film is modelled by 6 cubic and periodic cells of 145 atoms, with no surface and no hydrogen of their own. They're fully oxidised (In at +3, Ga at +3, Sn at +4, Zn at +2), so no cation dopes them, and they have no carriers. A learned potential cooled each from a melt, at 30 K/ps from 1,900 to 700 K, at no pressure. Its cations began mixed at random, and cells so small can't show whether they would separate. 1 more of this film's cells was dropped for beginning to crystallise. r²SCAN relaxed the cells to zero pressure, though a cube keeps a shear stress, mostly of 1 to 2 GPa, and aged them: it put a vacancy (neutral, and +2) or a proton at each O, or a hydride beside each metal atom, relaxed, undid that and relaxed again, and kept forms that were over 0.04 eV lower with no O–O or metal–metal bond. A wider search can still find lower ones. A sputtered or ALD film isn't made so, and its structure may differ.", "known_errors": "A random sample of defects was repeated, across some tens of amorphous oxides of In or Sn with various other cations. At the same structures, 55 r²SCAN barriers differed in VASP by 0.04 eV (root mean square; 5% of their mean). Against the RPA at the same structures, 227 barriers differed by 14% of their mean in r²SCAN, 8% in HSE06, 7% in DD-PBE0 and 18% in HISS (root mean squares). On average r²SCAN's were 7% lower, and HISS's 7% higher. The following tests are of the same methods in amorphous In–Ga–Zn oxides, and not in this film. At 34 sites r²SCAN's search was repeated with twice the effort and another seed. Of their 50 lowest barriers, 37 stayed within 0.05 eV. The rest moved by a median of 24%, and three several-fold, mostly as the defect began in another form. At the full cutoff and with opposite finite differences, 12 hops' r²SCAN prefactors moved by 0.08 of a decade (root mean square; 20%), but the harmonic approximation itself wasn't tested. Converged again in cells eight times as large, in r²SCAN at the lower cutoff, 61 barriers moved by 0.10 eV (root mean square; 12% of their mean), and most where the defect rearranges the film widely. Nine more had saddles whose filled level lay over r²SCAN's conduction edge or within 0.3 eV of it, and at least four of those ionised. Even with their electrons kept at the defect, the nine fell by 25% on average (17% in HSE06 at those structures), and two by over 75%. ", "lab_check": "Nothing that this method gives for defects in this film has been checked against measurements. Against six measured amorphous oxides with Sn or Mg, HSE06's gaps were on average 31% too narrow, and HISS's and DD-PBE0's 12 and 15% off (root mean squares). What follows is of the same method in oxides of In, Ga and Zn alone. We found no measured barrier or rate that is known to be this defect's, so these values are unchecked. Models of films' anneals and transistors' drift that were built on like calculations have missed their tests against measurements.", "cell": {"atoms": "In20 Ga10 Sn10 Zn20 O85", "side_Å": 12.06, "film's_density_g/cm³": 6.36}, "site": "cell 2, site 86 (In2Ga), an O that was chosen at random, apart from its cell's others", "charges": [{"charge": "+2", "start": {"vacant_O_site_in_the_perfect_film": {"its_metals_(and_how_many_O_each_has)": "Ga at 1.83 Å (4 O), In at 2.03 Å (6 O), In at 2.10 Å (6 O)", "Bader_charge_e": -1.32, "electron's_potential_energy_over_the_mean_at_O_eV": -0.07}}, "search": "12 relaxations at neighbouring places, 18 NEBs and 19 saddles", "hops": [{"hop": "the vacancy moves", "saddles_on_the_way": 1, "film's_change": {"furthest_move": "O by 1.58 Å", "move_over_0.5_Å": "3 O", "bonds_broken": "1 In–O, 1 Ga–O and 1 Sn–O", "bonds_made": "1 In–O"}, "saddle": {"its_unstable_mode_moves_most": "O", "moving_O's_metals": "Ga at 1.79 Å (3 O), Zn at 2.00 Å (4 O), In at 2.10 Å (5 O)", "atoms_within_3.5_Å_of_the_moving_O_xyz": "O 0.00 0.00 0.00; Ga -0.79 0.03 -1.60; Zn -1.07 0.51 1.61; In 1.94 -0.07 0.81; O 0.70 0.20 2.58; O -2.32 0.80 -1.33; Ga -1.86 -2.05 0.63; O 0.32 -0.64 -2.80; O 1.96 2.04 0.97; In 0.30 3.04 0.03; O -0.98 2.44 1.61; O -2.49 -0.69 1.75; O -0.97 -2.87 -0.83; O 3.08 0.11 -0.98; Zn 0.54 -2.55 -2.17", "imaginary_wavenumber_cm⁻¹": 111}, "end": {"metals_about_the_emptied_site": "InGa2Zn"}, "end_over_the_start_eV": {"r²SCAN": -0.02, "HSE06": -0.05, "DD-PBE0": -0.06, "HISS": -0.13, "HSE06, relaxed": -0.06}, "barrier_eV": {"r²SCAN": 0.27, "HSE06": 0.22, "DD-PBE0": 0.21, "HISS": 0.13, "HSE06, relaxed": 0.21}, "barrier's_range_across_methods": {"eV": 0.14, "percent_of_their_mean": 68}, "zero-point_change_eV": 0.01, "rates": {"100 °C": {"prefactor_THz": 8.6, "log10_of_the_rate_per_second": {"r²SCAN": 9.3, "HSE06": 10.0, "DD-PBE0": 10.1, "HISS": 11.2, "HSE06, relaxed": 10.2}, "range_in_decades": 1.9}, "250 °C": {"prefactor_THz": 9.6, "log10_of_the_rate_per_second": {"r²SCAN": 10.4, "HSE06": 10.9, "DD-PBE0": 11.0, "HISS": 11.7, "HSE06, relaxed": 11.0}, "range_in_decades": 1.3}, "400 °C": {"prefactor_THz": 10.0, "log10_of_the_rate_per_second": {"r²SCAN": 11.0, "HSE06": 11.4, "DD-PBE0": 11.4, "HISS": 12.0, "HSE06, relaxed": 11.5}, "range_in_decades": 1.0}}}, {"hop": "the vacancy moves", "saddles_on_the_way": 1, "film's_change": {"furthest_move": "O by 2.16 Å", "move_over_0.5_Å": "1 O", "bonds_broken": "1 In–O and 1 Ga–O", "bonds_made": "1 In–O and 1 Ga–O"}, "saddle": {"its_unstable_mode_moves_most": "O", "moving_O's_metals": "In at 2.09 Å (4 O), In at 2.16 Å (5 O), Ga at 2.30 Å (5 O)", "atoms_within_3.5_Å_of_the_moving_O_xyz": "O 0.00 0.00 0.00; In -1.65 1.28 0.06; In 0.17 -2.00 0.79; Ga 1.96 1.12 0.41; O 1.61 -1.83 -0.77; O 1.18 2.11 -1.02; In 0.46 -1.06 -2.41; O -1.95 -2.40 0.26; O -0.72 2.88 0.96; O -0.84 -1.48 2.62; O -2.69 0.56 1.73; Ga -2.45 -1.80 -1.39; O 2.91 0.13 1.72", "imaginary_wavenumber_cm⁻¹": 154}, "end": {"metals_about_the_emptied_site": "In3Ga"}, "end_over_the_start_eV": {"r²SCAN": -1.53, "HSE06": -1.68, "DD-PBE0": -1.69, "HISS": -1.87, "HSE06, relaxed": -1.68}, "barrier_eV": {"r²SCAN": 0.31, "HSE06": 0.31, "DD-PBE0": 0.31, "HISS": 0.33, "HSE06, relaxed": 0.31}, "barrier's_range_across_methods": {"eV": 0.03, "percent_of_their_mean": 9}, "zero-point_change_eV": -0.01, "rates": {"100 °C": {"prefactor_THz": 2.5, "log10_of_the_rate_per_second": {"r²SCAN": 8.2, "HSE06": 8.3, "DD-PBE0": 8.2, "HISS": 7.9, "HSE06, relaxed": 8.2}, "range_in_decades": 0.4}, "250 °C": {"prefactor_THz": 2.5, "log10_of_the_rate_per_second": {"r²SCAN": 9.4, "HSE06": 9.5, "DD-PBE0": 9.4, "HISS": 9.2, "HSE06, relaxed": 9.4}, "range_in_decades": 0.3}, "400 °C": {"prefactor_THz": 2.5, "log10_of_the_rate_per_second": {"r²SCAN": 10.1, "HSE06": 10.1, "DD-PBE0": 10.1, "HISS": 9.9, "HSE06, relaxed": 10.1}, "range_in_decades": 0.2}}}, {"hop": "the vacancy moves", "saddles_on_the_way": 1, "film's_change": {"furthest_move": "O by 2.32 Å", "move_over_0.5_Å": "3 O and 1 Zn", "bonds_broken": "2 In–O and 1 Zn–O", "bonds_made": "3 In–O and 1 Ga–O"}, "saddle": {"its_unstable_mode_moves_most": "O", "moving_O's_metals": "Zn at 2.04 Å (5 O), In at 2.11 Å (5 O), In at 2.12 Å (6 O)", "atoms_within_3.5_Å_of_the_moving_O_xyz": "O 0.00 0.00 0.00; Zn -0.28 -1.64 -1.18; In 1.65 -0.99 0.85; In -0.80 1.96 -0.16; O -0.08 -2.46 0.82; Ga -1.09 -1.55 1.94; O 2.70 0.49 -0.13; In 1.60 0.86 -2.26; O 1.11 2.87 0.08; O -2.15 -1.77 -1.35; O -1.45 1.99 1.98; O -2.68 1.49 -0.97; O -0.09 2.24 -2.32; O 0.38 -0.54 -3.23; Ga 2.64 2.12 0.72", "imaginary_wavenumber_cm⁻¹": 135}, "end": {"metals_about_the_emptied_site": "In3Zn"}, "end_over_the_start_eV": {"r²SCAN": -1.03, "HSE06": -1.11, "DD-PBE0": -1.12, "HISS": -1.24, "HSE06, relaxed": -1.12}, "barrier_eV": {"r²SCAN": 0.35, "HSE06": 0.39, "DD-PBE0": 0.39, "HISS": 0.46, "HSE06, relaxed": 0.39}, "barrier's_range_across_methods": {"eV": 0.11, "percent_of_their_mean": 27}, "zero-point_change_eV": -0.01, "rates": {"100 °C": {"prefactor_THz": 1.3, "log10_of_the_rate_per_second": {"r²SCAN": 7.4, "HSE06": 6.9, "DD-PBE0": 6.8, "HISS": 5.9, "HSE06, relaxed": 6.8}, "range_in_decades": 1.5}, "250 °C": {"prefactor_THz": 1.3, "log10_of_the_rate_per_second": {"r²SCAN": 8.7, "HSE06": 8.4, "DD-PBE0": 8.3, "HISS": 7.7, "HSE06, relaxed": 8.3}, "range_in_decades": 1.0}, "400 °C": {"prefactor_THz": 1.3, "log10_of_the_rate_per_second": {"r²SCAN": 9.5, "HSE06": 9.2, "DD-PBE0": 9.2, "HISS": 8.7, "HSE06, relaxed": 9.2}, "range_in_decades": 0.8}}}]}, {"charge": "0", "start": {"vacant_O_site_in_the_perfect_film": {"its_metals_(and_how_many_O_each_has)": "Ga at 1.83 Å (4 O), In at 2.03 Å (6 O), In at 2.10 Å (6 O)", "Bader_charge_e": -1.32, "electron's_potential_energy_over_the_mean_at_O_eV": -0.07}, "trapped_electrons": {"of_the_highest_filled_level": "Ga with 3 O has 16% (and gains 0.64 e), In with 5 O has 13% (and gains 0.48 e)", "closest_of_those_metals": "Ga–In at 2.68 Å, against 3.32 in the perfect film"}}, "search": "13 relaxations at neighbouring places, 11 NEBs and 13 saddles", "ionising": "It can give electrons to the conduction band. In r²SCAN the lowest such way found has its top 1.33 eV over the start. That is only an upper bound, and has no rate, since the band lies well over its true edge at this k-point. That way is lower than any hop that was found at this charge, so in r²SCAN it would probably ionise first.", "hops": [{"hop": "the vacancy moves", "saddles_on_the_way": 1, "film's_change": {"furthest_move": "O by 2.59 Å", "move_over_0.5_Å": "1 O", "bonds_broken": "1 Sn–O", "bonds_made": "1 In–O and 1 Ga–O"}, "saddle": {"its_unstable_mode_moves_most": "O", "moving_O's_metals": "In at 2.02 Å (5 O), In at 2.06 Å (5 O), Ga at 2.10 Å (4 O)", "atoms_within_3.5_Å_of_the_moving_O_xyz": "O 0.00 0.00 0.00; In 0.22 0.17 -2.00; In -0.06 -0.63 1.96; Ga -2.07 -0.11 -0.34; O -2.14 -1.17 1.20; O -1.68 -1.15 -1.83; O 0.17 1.50 2.31; In -1.47 2.37 0.86; O 0.32 -3.16 -0.17; O 1.83 1.44 -2.17; Sn 1.98 -2.35 -0.91; O 1.18 -1.53 -2.57; O 0.81 3.11 0.10; O 1.21 -2.22 2.17; Ga 1.75 2.36 1.67", "imaginary_wavenumber_cm⁻¹": 200}, "end": {"trapped_electrons": {"of_the_highest_filled_level": "Sn with 5 O has 15% (and gains 0.59 e), In with 5 O has 15% (and gains 0.40 e)", "closest_of_those_metals": "Sn–In at 3.39 Å, against 3.61 in the perfect film"}, "metals_about_the_emptied_site": "In2Sn"}, "end_over_the_start_eV": {"r²SCAN": 0.47, "HSE06": 0.59, "DD-PBE0": 0.62, "HISS": 0.74, "HSE06, relaxed": 0.59}, "barrier_eV": {"r²SCAN": 1.69, "HSE06": 1.79, "DD-PBE0": 1.85, "HISS": 2.03, "HSE06, relaxed": 1.79}, "barrier's_range_across_methods": {"eV": 0.34, "percent_of_their_mean": 18}, "zero-point_change_eV": -0.02, "rates": {"100 °C": {"prefactor_THz": 44.0, "log10_of_the_rate_per_second": {"DD-PBE0": -11.3}}, "250 °C": {"prefactor_THz": 46.0, "log10_of_the_rate_per_second": {"DD-PBE0": -4.1}}, "400 °C": {"prefactor_THz": 47.0, "log10_of_the_rate_per_second": {"DD-PBE0": -0.1}}}, "notes": ["At the saddle, in r²SCAN, HSE06, HISS and relaxed HSE06, the highest filled level lies over the conduction edge or within 0.3 eV of it, so in a larger cell the band may take its electrons.", "At the end, in r²SCAN, the highest filled level lies over the conduction edge or within 0.3 eV of it, so in a larger cell the band may take its electrons."]}], "notes": ["The search went on past any minimum in which its electrons stayed on the same two metals, or in the same lone pair of a Sn, Sb or Ge, and counted that as its own site."]}], "note_on_the_runs": "A run of rough relaxations has up to four, with the time of all and the steps of the longest.", "run_times": ["rough r²SCAN relaxations of a search, in our DFT code, 7 runs (144 atoms): 73 to 663 s each on 4 vCPUs (AMD EPYC, Intel Xeon).", "rough r²SCAN bands, with their saddles and descents, in our DFT code, 29 runs (144 atoms): 143 to 6,737 s each on 4 vCPUs (AMD EPYC, Intel Xeon).", "r²SCAN saddle search and single point, in our DFT code, 5 runs (144 atoms): 147 to 588 s each on 8 vCPUs (AMD EPYC, Intel Xeon).", "single points in HSE06, DD-PBE0, HISS, with the search for lower states, in our DFT code, 8 runs (144 atoms): 35 to 87 s each on one H100.", "HSE06 saddle search and single point, in our DFT code, 4 runs (144 atoms): 26 to 31 s each on one H100.", "r²SCAN relaxation and single point, in our DFT code, 4 runs (144 atoms): 157 to 300 s each on 8 vCPUs (AMD EPYC, Intel Xeon).", "HSE06 relaxation and single point, in our DFT code, 4 runs (144 atoms): 20 to 24 s each on one H100.", "the whole cell's rough r²SCAN force constants, by finite differences, in our DFT code, 6 runs (144 atoms): 131 to 147 s each on one H100."]}